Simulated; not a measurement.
{"film": "amorphous Ga₂O₃", "defect": "an oxygen vacancy", "series": "Oxygen vacancies in amorphous Ga₂O₃, from site to site", "method": "Plane-wave PAW DFT in our DFT code, at the one k-point (¼, ¼, ¼) and at the film's own fixed lattice. r²SCAN found the structures, with the middle of a smooth cutoff at 330 eV in the searches and then at 540 eV. HSE06, DD-PBE0 and HISS are single points at those structures, at 510 eV. DD-PBE0 has 1/ε∞ = 0.307 of exact exchange, by the film's calculated ε∞, and HISS is a double range-separated hybrid. An even number of electrons was relaxed without spin, and then tested for a lower magnetic state in r²SCAN, but in the hybrids only at saddles with a narrow gap. \"HSE06, relaxed\" is no single point, but has each structure converged again in HSE06. At each charge DFT relaxed starting structures about the site, and for a full shell that stayed there a learned potential proposed more. The lowest form at the site was taken, which needn't be the lowest in the cell. Where hops were searched, it then settled, step by step, into any lower minimum that it reaches with its electrons kept, either over less than 0.2 eV or, if that minimum is no hop away, by a way no higher than its lowest hop. Values are for the settled form unless they say otherwise. A vacancy lies at that O site of the perfect film which is left over when all O are matched to those by the least movement, so it can move while trapped electrons stay on some of the same metals. An ionised one often settles at another site, and its main level then includes that move. Annealing, which wasn't done, would let an ionised one find lower sites and the glass close up further about it, and so raise its levels. A hop moves an O or H by over 1.5 Å to another site, or changes what an H is bonded to. It keeps any trapped electrons at every minimum and saddle on its way, and in r²SCAN has a barrier back of at least 0.15 eV. Its barrier is r²SCAN's highest saddle over the start, with no zero-point energy or correction for images. Where it has several, those within 0.1 eV of that one were tested too, and some lower ones, as where its prefactor is large. Its rate adds the waiting time over any of them that lengthens the wait by a quarter or more in some method. An untested one may still be the slowest. A rate is along that one way, and counts no time in any minimum but the start. A hop's end may fall further. A single hop may be undone, so these aren't the activation energies of diffusion. Climbing-image nudged elastic bands (NEBs) ran towards the likeliest neighbouring minima. A saddle was sought at each hump, and any that converged was relaxed down both sides, until saddles, or NEBs with no hump, joined the two ends, or a few rounds had run. The lowest hops found are given, with each sort of end in turn. Rates are from harmonic transition-state theory with quantum modes and no thermal expansion, times Skodje and Truhlar's tunnelling factor for a parabolic barrier. A prefactor is one saddle's rate divided by exp(−barrier/kT), so it includes the zero-point energy, which the barrier leaves out. Every method's rate has r²SCAN's prefactor, in which any other mode within 15 cm⁻¹ of zero counts as 15. The modes are the whole cell's, at the lower cutoff. Structures and charges are r²SCAN's. In, Ga and Zn count as bonded to O within 2.65, 2.35 and 2.5 Å, and to H within 2.45, 2.2 and 2.25. A bond to O is broken or made if it passes that by 0.15 Å on both sides. Coordinates are in Å from the O, the vacant site, the H or the middle of two H.", "film's_making": "The film is modelled by 8 cubic, periodic and stoichiometric cells of 180 atoms, with no surface and no hydrogen of their own. A learned potential cooled each from a melt, at 10 K/ps from 1,900 to 700 K, at no pressure. r²SCAN relaxed the cells to zero pressure, though a cube keeps a shear stress of about 1 GPa, and aged them: it put a vacancy (neutral, and +2) or a proton at each O, or a hydride beside each metal atom, relaxed, undid that and relaxed again, and kept any form that was over 0.04 eV lower with no O–O or metal–metal bond. A wider search can still find lower ones. A sputtered or ALD film isn't made so, and its structure may differ.", "known_errors": "At 34 sites r²SCAN's search was repeated with twice the effort and another seed. Of their 50 lowest barriers, 37 stayed within 0.05 eV. The rest moved by a median of 24%, and three several-fold, mostly as the defect began in another form. At the full cutoff and with opposite finite differences, 12 hops' r²SCAN prefactors moved by 0.08 of a decade (root mean square; 20%), but the harmonic approximation itself wasn't tested. Converged again in cells eight times as large, in r²SCAN at the lower cutoff, 61 barriers moved by 0.10 eV (root mean square; 12% of their mean), and most where the defect rearranges the film widely. Nine more had saddles whose filled level lay over r²SCAN's conduction edge or within 0.3 eV of it, and at least four of those ionised. Even with their electrons kept at the defect, the nine fell by 25% on average (17% in HSE06 at those structures), and two by over 75%. At the same structures, 31 r²SCAN barriers differed in VASP by 0.05 eV (root mean square; 6%). Against the RPA at the same structures, 36 barriers of defects with H were on average 12% lower in r²SCAN, and 7 to 8% in HSE06 and DD-PBE0, while HISS's scattered by 12%. For 24 of bare vacancies, the root mean square difference was 5% in HSE06 and DD-PBE0, 10% in r²SCAN and 14% in HISS. ", "lab_check": "We found no measured barrier or rate that is known to be this defect's, so these values are unchecked. Models of films' anneals and transistors' drift that were built on like calculations have missed their tests against measurements.", "cell": {"atoms": "Ga72 O108", "side_Å": 12.82, "film's_density_g/cm³": 5.26}, "site": "cell 4, site 93 (Ga4), an O that was chosen at random, apart from its cell's others", "charges": [{"charge": "+2", "start": {"vacant_O_site_in_the_perfect_film,_which_isn't_the_chosen_one": {"its_metals_(and_how_many_O_each_has)": "Ga at 1.91 Å (6 O), Ga at 1.92 Å (6 O), Ga at 1.93 Å (5 O)", "Bader_charge_e": -1.35, "electron's_potential_energy_over_the_mean_at_O_eV": 0.71}}, "search": "19 relaxations at neighbouring places, 42 NEBs and 46 saddles, after pooling with another search in this cell", "hops": [{"hop": "the vacancy moves", "saddles_on_the_way": 1, "film's_change": {"furthest_move": "O by 2.35 Å", "move_over_0.5_Å": "5 O", "bonds_broken": "4 Ga–O", "bonds_made": "5 Ga–O"}, "saddle": {"its_unstable_mode_moves_most": "O", "moving_O's_metals": "Ga at 1.76 Å (4 O), Ga at 1.79 Å (5 O)", "atoms_within_3.5_Å_of_the_moving_O_xyz": "O 0.00 0.00 0.00; Ga -0.40 1.43 0.94; Ga -1.37 -0.79 -0.85; O 0.03 -1.15 -2.24; O 1.12 1.47 1.95; Ga 1.29 0.18 -2.40; O -0.67 2.74 -0.34; O -2.55 -1.10 0.81; O -2.23 0.51 -1.82; O 2.10 -1.80 1.42; O 2.82 -0.34 -1.27; O -1.98 1.69 1.95; Ga -1.26 2.26 -2.09; O -1.87 -2.58 -1.03", "imaginary_wavenumber_cm⁻¹": 72}, "end": {"metals_about_the_emptied_site": "Ga3"}, "end_over_the_start_eV": {"r²SCAN": 0.26, "HSE06": 0.2, "DD-PBE0": 0.13, "HISS": 0.06, "HSE06, relaxed": 0.19}, "barrier_eV": {"r²SCAN": 0.59, "HSE06": 0.49, "DD-PBE0": 0.42, "HISS": 0.28, "HSE06, relaxed": 0.5}, "barrier's_range_across_methods": {"eV": 0.31, "percent_of_their_mean": 69}, "zero-point_change_eV": 0.07, "rates": {"100 °C": {"prefactor_THz": 0.3, "log10_of_the_rate_per_second": {"r²SCAN": 3.5, "HSE06": 4.8, "DD-PBE0": 5.8, "HISS": 7.7, "HSE06, relaxed": 4.8}, "range_in_decades": 4.2}, "250 °C": {"prefactor_THz": 0.49, "log10_of_the_rate_per_second": {"r²SCAN": 6.0, "HSE06": 6.9, "DD-PBE0": 7.6, "HISS": 9.0, "HSE06, relaxed": 6.9}, "range_in_decades": 3.0}, "400 °C": {"prefactor_THz": 0.6, "log10_of_the_rate_per_second": {"r²SCAN": 7.3, "HSE06": 8.1, "DD-PBE0": 8.6, "HISS": 9.7, "HSE06, relaxed": 8.1}, "range_in_decades": 2.4}}}, {"hop": "the vacancy moves", "saddles_on_the_way": 1, "film's_change": {"furthest_move": "O by 1.60 Å", "move_over_0.5_Å": "4 O and 2 Ga", "bonds_broken": "3 Ga–O", "bonds_made": "4 Ga–O"}, "saddle": {"its_unstable_mode_moves_most": "O", "moving_O's_metals": "Ga at 1.82 Å (5 O), Ga at 1.89 Å (5 O), Ga at 2.35 Å (5 O)", "atoms_within_3.5_Å_of_the_moving_O_xyz": "O 0.00 0.00 0.00; Ga -1.24 0.82 1.04; Ga 1.23 -1.29 0.62; Ga 1.45 1.83 0.24; O 2.54 0.30 0.32; O -0.28 2.53 0.56; O -2.25 -0.97 1.24; Ga -1.54 0.08 -2.30; O 1.82 -1.80 -1.05; O 0.13 -2.61 1.42; O -0.68 1.18 2.82; O -1.16 1.88 -2.38; O 1.35 2.61 -1.44; Ga 3.04 -0.43 -1.57; O -2.87 1.66 0.95; O -0.60 -1.18 -3.19; Ga -0.62 3.21 -1.16; O -3.07 -0.59 -1.56", "imaginary_wavenumber_cm⁻¹": 94}, "end": {"metals_about_the_emptied_site": "Ga3"}, "end_over_the_start_eV": {"r²SCAN": 0.57, "HSE06": 0.53, "DD-PBE0": 0.48, "HISS": 0.46, "HSE06, relaxed": 0.53}, "barrier_eV": {"r²SCAN": 0.75, "HSE06": 0.78, "DD-PBE0": 0.8, "HISS": 0.88, "HSE06, relaxed": 0.78}, "barrier's_range_across_methods": {"eV": 0.13, "percent_of_their_mean": 16}, "zero-point_change_eV": -0.01, "rates": {"100 °C": {"prefactor_THz": 4.3, "log10_of_the_rate_per_second": {"r²SCAN": 2.5, "HSE06": 2.1, "DD-PBE0": 1.9, "HISS": 0.7, "HSE06, relaxed": 2.1}, "range_in_decades": 1.7}, "250 °C": {"prefactor_THz": 4.4, "log10_of_the_rate_per_second": {"r²SCAN": 5.4, "HSE06": 5.1, "DD-PBE0": 5.0, "HISS": 4.2, "HSE06, relaxed": 5.1}, "range_in_decades": 1.2}, "400 °C": {"prefactor_THz": 4.4, "log10_of_the_rate_per_second": {"r²SCAN": 7.0, "HSE06": 6.8, "DD-PBE0": 6.7, "HISS": 6.0, "HSE06, relaxed": 6.8}, "range_in_decades": 1.0}}}, {"hop": "the vacancy moves", "saddles_on_the_way": 1, "film's_change": {"furthest_move": "O by 1.59 Å", "move_over_0.5_Å": "2 O", "bonds_broken": "2 Ga–O", "bonds_made": "2 Ga–O"}, "saddle": {"its_unstable_mode_moves_most": "O", "moving_O's_metals": "Ga at 1.78 Å (4 O), Ga at 1.83 Å (5 O)", "atoms_within_3.5_Å_of_the_moving_O_xyz": "O 0.00 0.00 0.00; Ga -0.28 -0.53 1.68; Ga -1.07 0.31 -1.45; O 0.03 2.17 -1.26; Ga -0.04 2.69 0.59; Ga 1.53 -1.45 -1.81; O 0.08 -0.27 -2.81; O -2.04 -1.42 -1.37; Ga -1.20 -2.57 -0.26; O -1.05 -2.19 1.51; O 1.36 -0.49 2.49; Ga 1.72 1.72 -1.88; O 0.41 -2.81 -1.18; O 2.58 0.12 -1.80; O -1.84 0.01 2.60; O 0.38 2.21 2.43; O -2.63 1.22 -1.70", "imaginary_wavenumber_cm⁻¹": 148}, "end": {"metals_about_the_emptied_site": "Ga4"}, "end_over_the_start_eV": {"r²SCAN": 0.98, "HSE06": 1.02, "DD-PBE0": 1.04, "HISS": 1.05, "HSE06, relaxed": 1.02}, "barrier_eV": {"r²SCAN": 1.22, "HSE06": 1.3, "DD-PBE0": 1.35, "HISS": 1.41, "HSE06, relaxed": 1.3}, "barrier's_range_across_methods": {"eV": 0.19, "percent_of_their_mean": 14}, "zero-point_change_eV": -0.04, "rates": {"100 °C": {"prefactor_THz": 23.0, "log10_of_the_rate_per_second": {"r²SCAN": -3.1, "HSE06": -4.2, "DD-PBE0": -4.8, "HISS": -5.7, "HSE06, relaxed": -4.2}, "range_in_decades": 2.6}, "250 °C": {"prefactor_THz": 20.0, "log10_of_the_rate_per_second": {"r²SCAN": 1.6, "HSE06": 0.8, "DD-PBE0": 0.3, "HISS": -0.3, "HSE06, relaxed": 0.8}, "range_in_decades": 1.8}, "400 °C": {"prefactor_THz": 19.0, "log10_of_the_rate_per_second": {"r²SCAN": 4.2, "HSE06": 3.6, "DD-PBE0": 3.2, "HISS": 2.7, "HSE06, relaxed": 3.5}, "range_in_decades": 1.4}}}, {"hop": "the vacancy moves", "saddles_on_the_way": 2, "at_the_highest": "a rearrangement on the way", "film's_change": {"furthest_move": "O by 2.12 Å", "move_over_0.5_Å": "2 O", "bonds_broken": "2 Ga–O", "bonds_made": "2 Ga–O"}, "saddle": {"its_unstable_mode_moves_most": "O", "moving_O's_metals": "Ga at 1.81 Å (4 O), Ga at 1.87 Å (5 O)", "atoms_within_3.5_Å_of_the_moving_O_xyz": "O 0.00 0.00 0.00; Ga -0.56 -0.80 1.52; Ga -1.18 0.08 -1.45; Ga -0.78 2.11 0.72; O -2.13 1.27 -0.40; O -0.30 1.69 -2.12; O 0.98 -0.88 2.49; O -0.29 -0.89 -2.82; Ga 1.18 -1.92 -1.95; Ga 1.51 1.33 -2.26; O -1.36 -2.43 1.33; O -0.11 1.81 2.52; O 3.02 0.41 0.75; O 2.30 -0.33 -2.10; O -2.44 -1.53 -1.36; O -2.19 -0.29 2.44; Ga -1.61 -2.86 -0.41; O 0.02 -3.22 -1.24; O 0.31 3.45 0.31", "imaginary_wavenumber_cm⁻¹": 120}, "end": {"metals_about_the_emptied_site": "Ga3"}, "end_over_the_start_eV": {"r²SCAN": 0.76, "HSE06": 0.72, "DD-PBE0": 0.69, "HISS": 0.66, "HSE06, relaxed": 0.72}, "barrier_eV": {"r²SCAN": 1.25, "HSE06": 1.25, "DD-PBE0": 1.24, "HISS": 1.26, "HSE06, relaxed": 1.25}, "barrier's_range_across_methods": {"eV": 0.02, "percent_of_their_mean": 1}, "zero-point_change_eV": 0.0, "other_saddles_that_slow_it": [{"over_r²SCAN's_highest_eV": {"r²SCAN": -0.01, "HSE06": -0.02, "DD-PBE0": -0.02, "HISS": -0.02}, "imaginary_wavenumber_cm⁻¹": 123, "zero-point_change_eV": 0.0, "prefactor_THz": {"100 °C": 14.0, "250 °C": 16.0, "400 °C": 17.0}}], "rates": {"100 °C": {"prefactor_THz": 11.0, "log10_of_the_rate_per_second": {"r²SCAN": -4.0, "HSE06": -3.9, "DD-PBE0": -3.9, "HISS": -4.1, "HSE06, relaxed": -4.0}, "range_in_decades": 0.2}, "250 °C": {"prefactor_THz": 13.0, "log10_of_the_rate_per_second": {"r²SCAN": 0.8, "HSE06": 0.9, "DD-PBE0": 1.0, "HISS": 0.8, "HSE06, relaxed": 0.9}, "range_in_decades": 0.1}, "400 °C": {"prefactor_THz": 13.0, "log10_of_the_rate_per_second": {"r²SCAN": 3.5, "HSE06": 3.6, "DD-PBE0": 3.6, "HISS": 3.5, "HSE06, relaxed": 3.6}, "range_in_decades": 0.1}}, "notes": ["Its rates count the other saddle given too, while the barrier and the prefactor beside them are those of r²SCAN's highest alone. A height over it is from single points at both saddles, as the search left them, with spin tested only at a narrow gap. Relaxed HSE06 takes HSE06's."]}]}, {"charge": "0", "start": {"vacant_O_site_in_the_perfect_film": {"its_metals_(and_how_many_O_each_has)": "Ga at 1.86 Å (4 O), Ga at 1.94 Å (5 O), Ga at 2.05 Å (5 O), Ga at 2.08 Å (6 O)", "Bader_charge_e": -1.33, "electron's_potential_energy_over_the_mean_at_O_eV": -0.29}, "trapped_electrons": {"of_the_highest_filled_level": "Ga with 3 O has 23% (and gains 0.69 e), Ga with 4 O has 15% (and gains 0.49 e)", "closest_of_those_metals": "Ga–Ga at 2.48 Å, against 3.08 in the perfect film"}}, "search": "14 relaxations at neighbouring places, 21 NEBs and 25 saddles", "ionising": "It can give electrons to the conduction band. In r²SCAN the lowest such way found has its top 1.21 eV over the start. That is only an upper bound, and has no rate, since the band lies well over its true edge at this k-point. That way is lower than any hop that was found at this charge, so in r²SCAN it would probably ionise first.", "hops": [{"hop": "the vacancy moves", "saddles_on_the_way": 2, "film's_change": {"furthest_move": "O by 2.53 Å", "move_over_0.5_Å": "1 O and 1 Ga", "bonds_broken": "2 Ga–O", "bonds_made": "3 Ga–O"}, "saddle": {"its_unstable_mode_moves_most": "O", "moving_O's_metals": "Ga at 1.92 Å (4 O), Ga at 2.08 Å (4 O), Ga at 2.13 Å (4 O), Ga at 2.32 Å (5 O)", "atoms_within_3.5_Å_of_the_moving_O_xyz": "O 0.00 0.00 0.00; Ga 1.42 -1.27 -0.23; Ga -1.78 0.06 1.07; Ga 1.41 1.54 -0.42; Ga -1.34 1.19 -1.47; O -0.23 2.50 -0.62; O 1.94 1.32 1.36; O -2.68 0.30 -0.59; O 0.41 -2.84 -0.06; O -0.92 0.18 -2.99; O 2.01 -1.40 -1.97; O -2.13 -1.68 1.72; Ga 0.69 -0.72 -3.13; O 2.87 -1.45 0.90; Ga -1.03 -3.04 1.11; Ga 2.70 -0.13 2.20", "imaginary_wavenumber_cm⁻¹": 267}, "end": {"trapped_electrons": {"of_the_highest_filled_level": "Ga with 3 O has 46% (and gains 1.03 e)"}, "metals_about_the_emptied_site": "Ga3"}, "end_over_the_start_eV": {"r²SCAN": 0.03, "HSE06": 0.07, "DD-PBE0": 0.06, "HISS": 0.05, "HSE06, relaxed": 0.06}, "barrier_eV": {"r²SCAN": 1.35, "HSE06": 1.59, "DD-PBE0": 1.8, "HISS": 2.05, "HSE06, relaxed": 1.58}, "barrier's_range_across_methods": {"eV": 0.7, "percent_of_their_mean": 42}, "zero-point_change_eV": -0.08, "rates": {"100 °C": {"prefactor_THz": 400.0, "log10_of_the_rate_per_second": {"DD-PBE0": -9.7, "HISS": -13.1, "HSE06, relaxed": -6.8}, "range_in_decades": 6.3}, "250 °C": {"prefactor_THz": 300.0, "log10_of_the_rate_per_second": {"DD-PBE0": -2.9, "HISS": -5.3, "HSE06, relaxed": -0.8}, "range_in_decades": 4.5}, "400 °C": {"prefactor_THz": 260.0, "log10_of_the_rate_per_second": {"DD-PBE0": 0.9, "HISS": -0.9, "HSE06, relaxed": 2.5}, "range_in_decades": 3.5}}, "notes": ["At the saddle, in r²SCAN and HSE06, the highest filled level lies over the conduction edge or within 0.3 eV of it, so in a larger cell the band may take its electrons."]}], "notes": ["Its first way out only rearranged the O about it, while its electrons stayed on the same two metals. The search went on past such minima, and counted them as its own site."]}], "note_on_the_runs": "A run of rough relaxations has up to four, with the time of all and the steps of the longest.", "run_times": ["rough r²SCAN relaxations of a search, in our DFT code, 12 runs (179 atoms): 100 to 583 s each on 8 vCPUs (AMD EPYC, Intel Xeon).", "rough r²SCAN bands, with their saddles and descents, in our DFT code, 55 runs (179 atoms): 137 to 2,644 s each on 8 vCPUs (AMD EPYC, Intel Xeon).", "a rough r²SCAN saddle and its descents, in our DFT code (179 atoms): 581 s on 4 vCPUs (Intel Xeon).", "r²SCAN saddle search and single point, in our DFT code, 6 runs (179 atoms): 273 to 553 s each on 8 vCPUs (AMD EPYC, Intel Xeon).", "single points in HSE06, DD-PBE0, HISS, with the search for lower states, in our DFT code, 4 runs (179 atoms): 36 to 128 s each on one H100.", "HSE06 saddle search and single point, in our DFT code, 2 runs (179 atoms): 24 to 28 s each on one H100.", "r²SCAN relaxation and single point, in our DFT code, 5 runs (179 atoms): 167 to 380 s each on 8 vCPUs (AMD EPYC, AMD EPYC 9755).", "HSE06 relaxation and single point, in our DFT code, 2 runs (179 atoms): 21 to 28 s each on one H100.", "the whole cell's rough r²SCAN force constants, by finite differences, in our DFT code, 5 runs (179 atoms): 163 to 202 s each on one H200.", "the whole cell's rough r²SCAN force constants, by finite differences, in our DFT code, 3 runs (179 atoms): 170 to 172 s each on one H100.", "single points in HSE06, DD-PBE0, HISS, with the search for lower states, in our DFT code, 6 runs (179 atoms): 34 to 47 s each on one H200.", "HSE06 saddle search and single point, in our DFT code, 3 runs (179 atoms): 28 to 33 s each on one H200.", "HSE06 relaxation and single point, in our DFT code, 3 runs (179 atoms): 19 to 24 s each on one H200.", "rough r²SCAN bands, with their saddles and descents, in our DFT code, 8 runs (179 atoms): 28 to 75 s each on one H100.", "single points in r²SCAN, HSE06, DD-PBE0, HISS, with the search for lower states, in our DFT code, 2 runs (179 atoms): 37 to 51 s each on one H100."]}